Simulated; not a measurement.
{"formula": "BaGa4O7", "space_group": "P6_3/m", "property": "band gap", "method": {"name": "HSE06, without phonons or spin–orbit coupling, but for the values that name the coupling", "program": "dft"}, "notes": ["HSE06's band edges were sought on its k-mesh, at points where the ground state's bands lie at or near their edges, and where its own levels pointed to a narrower gap. So a place that symmetry doesn't fix is usually taken from those bands, and is only rough.", "Coordinates of k are in the reciprocal axes of the conventional cell."], "caution": "The crystal's structure or ground state is in some doubt; see the notes after the results.", "structure": {"cell": {"a": 5.08, "c": 13.708}, "sites": [["Ba", "2c", "1/3", "2/3", 0.25], ["Ga", "4e", 0, 0, 0.115], ["Ga", "4f", "1/3", "2/3", 0.5067], ["O", "2a", 0, 0, 0.25], ["O", "12i", 0.0076, 0.3557, 0.081]], "relaxed_in": "r²SCAN", "starting_structure": "a guess, made by putting other elements into another crystal's structure, and relaxing or resizing it with learned potentials"}, "values": {"band_gap_eV": 4.89, "gap_type": "indirect", "valence_top_at": "near k = (0.1, 0.1, 0)", "conduction_bottom_at": "Γ", "least_direct_gap_eV": 4.95, "least_direct_gap_at": "Γ", "band_gap_with_spin_orbit_eV": 4.89}, "ground_state": {"method": "r²SCAN", "program": "dft", "energy_above_hull_meV_per_atom": 0, "band_gap_eV": 3.82, "magnetic_order": "none"}, "notes_on_the_results": {"notes": ["At their nearest, the two edges' k-points lie 0.26 Å⁻¹ apart.", "Spin–orbit coupling doesn't change the gap in r²SCAN on this structure, and so is taken not to change HSE06's.", "The remaining notes are on the crystal's structure and ground state.", "Learned potentials relaxed some other structures of this formula and put them higher, and DFT didn't calculate them, so one may still be lower."], "on_the_method": {"known_error": "In our tests on crystals other than halides to which it gave 4 to 6 eV, HSE06 missed 14 measured band gaps by 0.4 eV on average, nearly always too narrow, and 28 edges of absorption by as much, either way."}}, "run_times": {"this_property": ["HSE06 single point with band energies (24 atoms, 32 k-points, bands at 1 k-point): 53 s on 16 vCPUs (AMD EPYC).", "r²SCAN+SOC single point with band energies (24 atoms, 50 k-points, with a search for the band edges over many further k-points): 4.4 min on 16 vCPUs (AMD EPYC).", "Together these used 85 vCPU-minutes.", "Of these, the runs added for a study of the band edges with spin–orbit coupling (methods run: r²SCAN+SOC) used 71 vCPU-minutes.", "A calculation may also rest on runs that weren't added for it."]}}